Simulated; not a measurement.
{"series": "N replaced by 3 X (2.7 per nm², or 4/3 for each (1×1) cell of the unreconstructed face), on a rearranged form of bare β-Si₃N₄(0001)", "what_changes": "the halogen X", "about": "These values are gathered from the members' own records, and the series may have further members that aren't given here. A pair of members is compared in the methods that have both. The methods disagree on it if two put it in opposite orders, each by more than any stated margin, and it's otherwise too close to tell if one is within that margin. Signs are counted likewise. A percentage is null where the mean size is within the margin. Agreement between methods doesn't show that they're right.", "quantities": [{"quantity": "the mean energy of N(surface) + 3 HX(g) → 3 X(surface) + NH₃(g), in eV", "methods_and_checks": ["r²SCAN+rVV10, on the lowest structures that a search on learned potentials and DFT's relaxations found. A mean or a change counts from the starting surface. RPBE, rev-vdW-DF2 and HSE06 are single points on the r²SCAN+rVV10 structures and lattice, and of those only rev-vdW-DF2 has dispersion. The cell keeps the untreated lattice, so a modified layer can be strained. Energies have no zero-point, thermal or spin–orbit terms, and none is a barrier. These values haven't been checked against measurements. The starting surface is a rearranged form, which a search with nothing added found below the surface as it was first made."], "members": [{"member": "F", "note": "Back bonds broken in the cell, besides those of the atoms that were exchanged: 2. Added atoms that lie beneath a neighbour: 0. Atoms other than H, N, O, S and halogens that lie over 1.2 Å from the starting places that they best match: 5 Si (up to 1.4 Å). New bonds among the surface's own atoms: 2 Si–N. These changes count from the rearranged start. Of the back bonds of the surface as it was first made it breaks fewer (none), so some may only undo that rearrangement. Its own record lists a doubt.", "r²SCAN+rVV10": -7.64, "RPBE": -6.42, "rev-vdW-DF2": -6.87, "HSE06": -7.26}, {"member": "Cl", "note": "Back bonds broken in the cell, besides those of the atoms that were exchanged: 3. Added atoms that lie beneath a neighbour: 0. Atoms other than H, N, O, S and halogens that lie over 1.2 Å from the starting places that they best match: 7 Si (up to 2.4 Å; 1 lifted by over 1.5 Å, and at most 1.8). New bonds among the surface's own atoms: 2 Si–N. These changes count from the rearranged start. Of the back bonds of the surface as it was first made it breaks fewer (1), so some may only undo that rearrangement.", "r²SCAN+rVV10": -5.39, "RPBE": -4.07, "rev-vdW-DF2": -4.88, "HSE06": -4.95}, {"member": "Br", "note": "Back bonds broken in the cell, besides those of the atoms that were exchanged: 6. Added atoms that lie beneath a neighbour: 0. Atoms other than H, N, O, S and halogens that lie over 1.2 Å from the starting places that they best match: 5 Si (up to 2.5 Å; 1 lifted by over 1.5 Å, and at most 1.9). New bonds among the surface's own atoms: 5 Si–N. These changes count from the rearranged start. Of the back bonds of the surface as it was first made it breaks fewer (4), so some may only undo that rearrangement.", "r²SCAN+rVV10": -5.04, "RPBE": -3.55, "rev-vdW-DF2": -4.56, "HSE06": -4.5}], "agreement": {"margin": 0.03, "all methods": {"on_each_member's_sign": {"agree": 3, "disagree": 0}, "on_each_pair's_order": {"agree": 3, "disagree": 0}}, "RPBE against r²SCAN+rVV10": {"on_each_member's_sign": {"agree": 3, "disagree": 0}, "on_each_pair's_order": {"agree": 3, "disagree": 0}, "mean_difference": 1.34, "mean_absolute_difference_as_percent_of_the_mean_size": 22.3, "mean_absolute_difference_in_changes_between_members_as_percent_of_their_mean_size": 10.4}, "rev-vdW-DF2 against r²SCAN+rVV10": {"on_each_member's_sign": {"agree": 3, "disagree": 0}, "on_each_pair's_order": {"agree": 3, "disagree": 0}, "mean_difference": 0.587, "mean_absolute_difference_as_percent_of_the_mean_size": 9.7, "mean_absolute_difference_in_changes_between_members_as_percent_of_their_mean_size": 11.2}, "HSE06 against r²SCAN+rVV10": {"on_each_member's_sign": {"agree": 3, "disagree": 0}, "on_each_pair's_order": {"agree": 3, "disagree": 0}, "mean_difference": 0.453, "mean_absolute_difference_as_percent_of_the_mean_size": 7.5, "mean_absolute_difference_in_changes_between_members_as_percent_of_their_mean_size": 6.2}}}, {"quantity": "the rise of the vacuum level over the slab's inside, in eV", "methods_and_checks": ["r²SCAN+rVV10, on the lowest structures that a search on learned potentials and DFT's relaxations found. A mean or a change counts from the starting surface. RPBE, rev-vdW-DF2 and HSE06 are single points on the r²SCAN+rVV10 structures and lattice, and of those only rev-vdW-DF2 has dispersion. The cell keeps the untreated lattice, so a modified layer can be strained. Energies have no zero-point, thermal or spin–orbit terms, and none is a barrier. These values haven't been checked against measurements. The starting surface is a rearranged form, which a search with nothing added found below the surface as it was first made. A rebuilt layer's shift of levels depends on the structure that its search ended in, which all the methods share. In 76 such layers a second search moved it by a mean 22% (0.24 eV) in r²SCAN+rVV10, and by up to 2 eV, with a change of sign. It moved 78 plain overlayers' shifts by a mean 4%, and seven of those by 0.05 to 0.5 eV."], "members": [{"member": "F", "note": "Its own record lists a doubt.", "r²SCAN+rVV10": 0.84, "RPBE": 0.81, "rev-vdW-DF2": 0.8, "HSE06": 0.93}, {"member": "Cl", "r²SCAN+rVV10": 0.12, "RPBE": 0.13, "rev-vdW-DF2": 0.07, "HSE06": 0.15}, {"member": "Br", "r²SCAN+rVV10": 0.03, "RPBE": 0.02, "rev-vdW-DF2": -0.05, "HSE06": 0.04}], "agreement": {"margin": 0.03, "all methods": {"on_each_member's_sign": {"agree": 2, "disagree": 1}, "on_each_pair's_order": {"agree": 3, "disagree": 0}}, "RPBE against r²SCAN+rVV10": {"on_each_member's_sign": {"agree": 2, "disagree": 0, "too_close_to_tell": 1}, "on_each_pair's_order": {"agree": 3, "disagree": 0}, "mean_difference": -0.01, "mean_absolute_difference_as_percent_of_the_mean_size": 5.1, "mean_absolute_difference_in_changes_between_members_as_percent_of_their_mean_size": 4.9}, "rev-vdW-DF2 against r²SCAN+rVV10": {"on_each_member's_sign": {"agree": 2, "disagree": 0, "too_close_to_tell": 1}, "on_each_pair's_order": {"agree": 3, "disagree": 0}, "mean_difference": -0.0567, "mean_absolute_difference_as_percent_of_the_mean_size": 17.2, "mean_absolute_difference_in_changes_between_members_as_percent_of_their_mean_size": 4.9}, "HSE06 against r²SCAN+rVV10": {"on_each_member's_sign": {"agree": 2, "disagree": 0, "too_close_to_tell": 1}, "on_each_pair's_order": {"agree": 3, "disagree": 0}, "mean_difference": 0.0433, "mean_absolute_difference_as_percent_of_the_mean_size": 13.1, "mean_absolute_difference_in_changes_between_members_as_percent_of_their_mean_size": 9.9}}}, {"quantity": "the energy to take off SiX₄(g), in eV", "methods_and_checks": ["r²SCAN+rVV10. Each value is one local removal from the lowest structure that a search found, with ligands from within 5 Å. What stays behind was only relaxed, so a value is an upper bound, and can jump by several eV between members with the atom that was within reach and how well its hole heals. All the methods share those structures, so their agreement doesn't make such a jump a trend in etching. None has been checked against a measurement. RPBE, rev-vdW-DF2 and HSE06 are single points on the r²SCAN+rVV10 structures and lattice, and of those only rev-vdW-DF2 has dispersion. The cell keeps the untreated lattice, so a modified layer can be strained. Energies have no zero-point, thermal or spin–orbit terms, and none is a barrier."], "members": [{"member": "F", "note": "Bonds cut: 2 Si–N and 2 Si–F. It had 2 of its 4 ligands, and took 2 from other atoms. Its own record lists a doubt.", "r²SCAN+rVV10": 5.67, "RPBE": 4.11, "rev-vdW-DF2": 5.13, "HSE06": 5.17}, {"member": "Cl", "note": "Bonds cut: 1 Si–N and 1 Si–Cl. It had 3 of its 4 ligands, and took 1 from other atoms.", "r²SCAN+rVV10": 3.63, "RPBE": 1.59, "rev-vdW-DF2": 3.3, "HSE06": 2.74}, {"member": "Br", "note": "Bonds cut: 1 Si–N and 1 Si–Br. It had 3 of its 4 ligands, and took 1 from other atoms.", "r²SCAN+rVV10": 2.59, "RPBE": 0.16, "rev-vdW-DF2": 2.29, "HSE06": 1.51}], "agreement": {"margin": 0.03, "all methods": {"on_each_member's_sign": {"agree": 3, "disagree": 0}, "on_each_pair's_order": {"agree": 3, "disagree": 0}}, "RPBE against r²SCAN+rVV10": {"on_each_member's_sign": {"agree": 3, "disagree": 0}, "on_each_pair's_order": {"agree": 3, "disagree": 0}, "mean_difference": -2.01, "mean_absolute_difference_as_percent_of_the_mean_size": 50.7, "mean_absolute_difference_in_changes_between_members_as_percent_of_their_mean_size": 28.2}, "rev-vdW-DF2 against r²SCAN+rVV10": {"on_each_member's_sign": {"agree": 3, "disagree": 0}, "on_each_pair's_order": {"agree": 3, "disagree": 0}, "mean_difference": -0.39, "mean_absolute_difference_as_percent_of_the_mean_size": 9.8, "mean_absolute_difference_in_changes_between_members_as_percent_of_their_mean_size": 7.8}, "HSE06 against r²SCAN+rVV10": {"on_each_member's_sign": {"agree": 3, "disagree": 0}, "on_each_pair's_order": {"agree": 3, "disagree": 0}, "mean_difference": -0.823, "mean_absolute_difference_as_percent_of_the_mean_size": 20.8, "mean_absolute_difference_in_changes_between_members_as_percent_of_their_mean_size": 18.8}}}]}